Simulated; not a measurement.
{"formula": "CsCePo2", "space_group": "R-3m", "property": "band gap", "method": {"name": "HSE06, without phonons or spin–orbit coupling", "program": "dft", "known_error": "We have no test on such magnets, and in our tests on 44 magnetic insulators of 3d metals HSE06 missed the measured gap by 0.7 eV on average."}, "notes": ["Whether the gap is direct is judged in the zone of the magnetic cell, which is twice as large as the crystal's primitive cell and folds its bands.", "Spin–orbit coupling, which is left out, may narrow this gap.", "In our tests on 27 insulators with polonium, it took 0.7 eV off the gap in the median, and up to 1.5.", "HSE06 with spin–orbit coupling isn't set up here for magnets.", "The remaining notes are on the crystal's structure and ground state.", "Nearly all the compounds of Po from which the hull is built are copies of like elements' compounds, so a missing competing phase is likelier than usual.", "r²SCAN leaves the 4f electron of trivalent Ce at the Fermi level, which can make an insulator a metal. A partly filled 4f shell has several states in r²SCAN, and a calculation can end in one that is up to 0.1 eV per atom above the lowest.", "r²SCAN+rVV10 can choose the wrong magnetic order, or give one to a crystal that really has none."], "caution": "The crystal's structure or ground state is in some doubt; see the notes after the results.", "values": {"band_gap_eV": 1.95, "gap_type": "indirect", "least_direct_gap_eV": 2.07, "band_gap_with_spin_orbit_eV": null}, "structure": {"cell": {"a": 4.779, "c": 27.061}, "sites": [["Cs", "3a", 0, 0, 0], ["Ce", "3b", 0, 0, 0.5], ["Po", "6c", 0, 0, 0.2332]], "relaxed_in": "r²SCAN+rVV10", "starting_structure": "a guess, made by putting other elements into another crystal's structure, with its cell estimated from like compounds, by learned potentials and a fit to DFT's volumes"}, "ground_state": {"method": "r²SCAN+rVV10", "program": "dft", "energy_above_hull_meV_per_atom": 0, "band_gap_eV": 1.02, "magnetic_order": "antiferromagnetic", "kind_of_order_is_decided_in_this_method": false}, "notes_on_the_results": {"notes": ["The remaining notes are on the crystal's structure and ground state.", "Three compounds that might be among its lowest competing phases, Cs₃Ce₁₁Po₁₈ (structure by analogy, space group C2/m, with 32 atoms in its primitive cell), CsCe₃Po₅ (structure by analogy, space group Pnma, with 36 atoms in its primitive cell) and Ce₁₀Po₁₉ (structure by analogy, space group P4_2/n, with 58 atoms in its primitive cell), went uncalculated, so the energy above the hull may be too low.", "The magnetic order is undecided, since the states that were compared may fill their orbitals differently."]}, "run_times": {"this_property": ["HSE06 single point with band energies (8 atoms, 25 k-points, bands at 6 k-points, spin-polarised): 6.9 min on 16 vCPUs (Intel Xeon)."]}}